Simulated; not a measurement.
{"material": "I4₁/amd HfSiO₄(101) on F-43m GaN(110)", "family": "junctions of semiconductors and insulators", "design": {"substrate": "GaN F-43m", "film": "HfSiO4", "fit": 1}, "method": "One abrupt interface between two stoichiometric slabs in vacuum, at 0 K, with the film strained to the substrate. Indices are on the axes of each space group's standard setting. Each crystal was relaxed beforehand in r²SCAN+rVV10 in VASP. The learned potential PET-MAD ranked its faces and endings, and with D3 chose the arrangement, and but for magnetic metals and some other magnets set the film's thinning and inner displacements and each slab's far face, which DFT holds as they are. r²SCAN+rVV10 in our DFT code (PAW, 480 eV, dipole correction) relaxed up to 6 Å on each side of the interface, and the same atoms of each slab alone, for up to three pairs of endings. The values are those of the pair with the highest work of separation less the cost of its two cuts, which is the potential's less what the bare slabs gain in DFT. Band edges are those of the unstrained bulk crystals in HSE06, plus any spin–orbit shift from r²SCAN in VASP, lined up by the atoms' potentials in each slab's middle, and followed to the interface along any field there.", "check_against_measurements": {"summary": "The valence offsets were compared with published measurements on 103 pairs, whatever face was measured, and the conduction offsets on 40, many of them derived from measured gaps. They were 0.91 and 0.93 eV off (root mean square). Half of the valence offsets were within 0.38 eV, but 19 missed by over 1 eV, and the worst by 3.9 eV. Sorted afterwards, those with a face that is said to be made neutral by a partly filled plane, or with a warning of a field, did no better than predicting no change, and those with a gap of over 6 eV were about 1.2 eV off. The work and the dipole are unchecked. About a fifth of the library was added after this comparison: most of its magnets, ordered alloys and semimetals, every crystal of over 24 atoms, and those with Pr, Nd or a noble gas.", "properties": {"valence offset": {"bar": "missed, with a mean error in a change of 0.92 eV, against a bar of 0.35 and 1.76 for predicting no change", "least_change_taken_as_resolved": "0.95 eV"}, "conduction offset": {"bar": "missed, with a mean error in a change of 0.70 eV, against a bar of 0.35 and 1.42 for predicting no change", "least_change_taken_as_resolved": "0.95 eV"}}}, "known_limit": "Our DFT code often warns that a k-mesh, which is shifted off Γ, lacks the crystal's symmetry. For 107 bulk crystals with that warning, the HSE06 gaps were within 0.1 eV of VASP's. Its effect on the slabs is untested.", "warnings": ["Nothing tests how far the two crystals would react in time, or whether this interface could be grown. Other faces, endings or oxygen contents can give very different values."], "substrate": {"formula": "GaN", "space_group": "F-43m", "lattice_lengths_A": [4.497, 4.497, 4.497], "face": "(110)", "cells_in_the_ending": 1, "outer_planes_before_relaxing": "GaN, GaN at 1.6 Å", "on_the_relaxed_bare_face": "each element's outermost atom lies at a depth of 0.0 Å for N and 0.2 Å for Ga", "hse06_gap_eV": 3.0, "r2scan_rvv10_gap_without_spin_orbit_coupling_eV": 2.14, "spin_orbit_coupling_included": true, "bare_ionisation_energy_eV": 6.67, "bare_electron_affinity_eV": 3.66}, "film": {"formula": "HfSiO4", "space_group": "I4_1/amd", "lattice_lengths_A": [6.557, 6.557, 5.963], "face": "(101)", "cells_in_the_ending": 1, "outer_planes_before_relaxing": "Hf, O₃ at 0.4 Å, SiO at 1.1 Å, SiO at 2.2 Å", "on_the_relaxed_bare_face": "each element's outermost atom lies at a depth of 0.0 Å for O, 0.2 Å for Hf and 0.8 Å for Si", "note": "The lattice lengths are the unstrained crystal's, and the bare levels the strained film's.", "hse06_gap_eV": 7.29, "r2scan_rvv10_gap_without_spin_orbit_coupling_eV": 6.06, "spin_orbit_coupling_included": true, "bare_ionisation_energy_eV": 7.52, "bare_electron_affinity_eV": 0.23}, "fit": "1 cell of HfSiO₄(101) on 2 of GaN(110), with [11-1] along [1-1-2], in 28.6 Å² and 108 atoms; the film is strained by +1.5% and −3.0% in the plane and +0.4% along its normal", "values": {"valence_offset_eV": -2.3, "conduction_offset_eV": 1.99, "work_of_separation_J_per_m2": 1.7, "shortest_distance_across_A": 2.17, "interface_dipole_eV": -1.45, "alignment": "straddling (type I), with the lower conduction edge in GaN and the higher valence edge in GaN"}, "standard_errors": {}, "definitions": {"valence_offset_eV": "The film's valence edge less the substrate's.", "conduction_offset_eV": "The film's conduction edge less the substrate's.", "work_of_separation_J_per_m2": "The energy to part the interface into two relaxed slabs, with the film still strained.", "shortest_distance_across_A": "The shortest distance between an atom of the substrate and one of the film.", "interface_dipole_eV": "How far joining raises the film's levels against the substrate's, from where a common vacuum level puts them."}, "search": ["the learned potential PET-MAD, with D3's dispersion, relaxed 32 placings, and has a work of separation of 1.59 J/m² for this one", "GaN ends, before relaxing and in one cell of its face, in GaN, GaN at 1.6 Å", "HfSiO₄ ends, before relaxing and in one cell of its face, in Hf, O₃ at 0.4 Å, SiO at 1.1 Å, SiO at 2.2 Å"], "other_endings": [], "bonding": "shortest distance across 2.17 Å (O–Ga, the film's atom first); contacts within 1.17 times their covalent radii and 0.7 Å of both atoms' shortest: O–Ga 7.0 per nm² at 2.17–2.18 Å, Hf–N 3.5 per nm² at 2.20 Å", "structure": {"cell_A": [[3.18, 4.497, 0.0], [-3.18, 4.497, 0.0], [0.0, 0.0, 53.76]], "symbols": "Ga N Ga N Ga N Ga N Ga N Ga N Ga N Ga N Ga N Ga N Ga N Ga N Ga N Ga N Ga N Ga N Ga N Ga N Ga N Ga N Ga N Ga N Ga N Ga N Hf O O O O Si Si O O O O Hf Hf O O O O Si Si O O O O Hf Hf O O O O Si Si O O O O Hf Hf O O O O Si Si O O O O Hf Hf O O O O Si Si O O O O Hf", "substrate_atoms": 48, "positions_from_the_learned_potential_A": [[1.59, 2.47, 7.1], [0.0, 7.86, 6.88], [0.0, 0.02, 8.43], [-1.59, 5.61, 8.47], [1.59, 2.26, 10.08], [0.0, 3.38, 10.06], [0.0, 0.0, 11.65], [-1.59, 5.62, 11.65], [1.59, 2.25, 13.24], [0.0, 3.37, 13.24], [-0.0, 4.5, 14.83], [-1.59, 5.62, 14.83], [1.59, 2.25, 16.42], [-0.0, 7.87, 16.42], [0.0, 0.0, 18.01], [-1.59, 5.62, 18.01], [-1.59, 6.74, 19.59], [0.0, 3.37, 19.59], [3.17, 4.5, 21.18], [-1.59, 5.6, 21.14], [-1.59, 6.69, 22.78], [0.04, 3.36, 22.77], [-0.03, 0.09, 24.27], [-1.59, 5.46, 24.2], [-1.59, 2.47, 7.1], [0.0, 3.36, 6.88], [0.0, 4.51, 8.43], [1.59, 5.61, 8.47], [-1.59, 2.26, 10.08], [0.0, 7.88, 10.06], [0.0, 4.5, 11.65], [1.59, 5.62, 11.65], [1.59, 6.74, 13.24], [0.0, 7.87, 13.24], [3.18, 4.5, 14.83], [1.59, 5.62, 14.83], [-1.59, 2.25, 16.42], [-0.0, 3.37, 16.42], [0.0, 4.5, 18.01], [1.59, 5.62, 18.01], [-1.59, 2.25, 19.6], [-0.01, 7.87, 19.59], [0.0, 4.5, 21.18], [1.59, 5.64, 21.2], [-1.59, 2.31, 22.77], [-0.05, 7.85, 22.77], [0.03, 4.59, 24.27], [1.59, 5.73, 24.43], [1.6, 3.71, 46.65], [0.34, 7.91, 46.88], [-0.33, 3.41, 46.88], [-1.58, 6.15, 46.38], [1.59, 5.65, 46.01], [-1.58, 2.81, 46.09], [-1.59, 6.25, 44.81], [1.59, 3.41, 44.64], [-1.58, 3.0, 44.42], [-0.4, 5.54, 43.98], [0.41, 1.04, 43.99], [1.59, 5.32, 43.67], [-1.58, 4.24, 42.64], [0.41, 3.97, 42.27], [2.78, 3.96, 42.26], [1.59, 6.53, 42.01], [-1.61, 6.08, 41.51], [1.59, 3.2, 41.47], [1.59, 6.73, 40.4], [-1.56, 3.85, 40.37], [1.6, 3.41, 39.87], [-0.42, 1.5, 39.57], [0.41, 5.97, 39.6], [-1.59, 5.68, 39.26], [1.6, 4.68, 38.18], [-2.76, 4.37, 37.88], [-0.41, 4.39, 37.85], [1.59, 2.46, 37.58], [1.57, 6.51, 37.08], [-1.59, 3.63, 37.05], [1.59, 2.66, 35.98], [1.62, 4.28, 35.94], [-1.58, 3.83, 35.44], [-0.42, 6.42, 35.14], [0.41, 1.9, 35.17], [1.59, 6.1, 34.84], [-1.58, 5.11, 33.76], [0.42, 4.79, 33.45], [2.77, 4.82, 33.43], [-1.59, 2.88, 33.15], [1.57, 2.44, 32.65], [1.59, 4.06, 32.62], [-1.59, 3.09, 31.55], [-1.56, 4.71, 31.52], [1.59, 4.21, 31.0], [-0.41, 2.32, 30.74], [0.41, 6.84, 30.74], [-1.59, 6.51, 30.4], [1.59, 5.5, 29.37], [0.4, 0.66, 29.11], [-0.39, 5.16, 29.11], [1.59, 3.14, 28.46], [-1.59, 2.83, 28.34], [-1.59, 4.47, 28.27], [1.59, 3.57, 26.89], [1.59, 5.2, 27.15], [-1.59, 4.66, 26.72], [-0.32, 7.69, 25.9], [0.33, 3.2, 25.89], [-1.59, 2.53, 26.23]], "relaxed_positions_A": [[1.59, 2.47, 7.1], [0.0, 7.86, 6.88], [0.0, 0.02, 8.43], [-1.59, 5.61, 8.47], [1.59, 2.26, 10.08], [0.0, 3.38, 10.06], [0.0, 0.0, 11.65], [-1.59, 5.62, 11.65], [1.59, 2.25, 13.24], [0.0, 3.37, 13.24], [0.0, 4.5, 14.83], [-1.59, 5.62, 14.83], [1.59, 2.25, 16.42], [0.0, 7.87, 16.42], [0.0, 0.0, 18.01], [-1.59, 5.62, 18.01], [-1.59, 6.74, 19.59], [0.0, 3.37, 19.6], [3.18, 4.5, 21.18], [-1.59, 5.6, 21.14], [-1.59, 6.69, 22.78], [0.04, 3.36, 22.78], [-0.02, 0.11, 24.28], [-1.59, 5.49, 24.23], [-1.59, 2.47, 7.1], [0.0, 3.36, 6.88], [0.0, 4.51, 8.43], [1.59, 5.61, 8.47], [-1.59, 2.26, 10.08], [0.0, 7.88, 10.06], [0.0, 4.5, 11.65], [1.59, 5.62, 11.65], [1.59, 6.74, 13.24], [0.0, 7.87, 13.24], [3.18, 4.5, 14.83], [1.59, 5.62, 14.83], [-1.59, 2.25, 16.42], [0.0, 3.37, 16.42], [0.0, 4.5, 18.01], [1.59, 5.62, 18.01], [-1.59, 2.25, 19.6], [-0.0, 7.87, 19.6], [0.0, 4.5, 21.18], [1.59, 5.64, 21.21], [-1.59, 2.31, 22.78], [-0.04, 7.86, 22.78], [0.02, 4.61, 24.28], [1.59, 5.73, 24.45], [1.6, 3.71, 46.66], [0.34, 7.91, 46.89], [-0.33, 3.41, 46.89], [-1.58, 6.15, 46.38], [1.59, 5.65, 46.01], [-1.58, 2.81, 46.1], [-1.59, 6.25, 44.82], [1.59, 3.41, 44.64], [-1.58, 3.0, 44.43], [-0.4, 5.54, 43.99], [0.41, 1.04, 43.99], [1.59, 5.31, 43.68], [-1.58, 4.24, 42.65], [0.41, 3.97, 42.27], [2.78, 3.96, 42.27], [1.59, 6.53, 42.01], [-1.61, 6.08, 41.51], [1.59, 3.2, 41.48], [1.59, 6.73, 40.41], [-1.56, 3.85, 40.38], [1.6, 3.4, 39.88], [-0.42, 1.5, 39.57], [0.41, 5.97, 39.6], [-1.59, 5.67, 39.27], [1.6, 4.68, 38.19], [-2.76, 4.37, 37.89], [-0.41, 4.39, 37.86], [1.59, 2.46, 37.59], [1.56, 6.51, 37.09], [-1.59, 3.63, 37.05], [1.59, 2.66, 35.98], [1.62, 4.28, 35.95], [-1.58, 3.83, 35.45], [-0.42, 6.42, 35.15], [0.41, 1.9, 35.18], [1.59, 6.1, 34.84], [-1.58, 5.11, 33.76], [0.42, 4.79, 33.46], [2.77, 4.82, 33.43], [-1.59, 2.88, 33.16], [1.56, 2.43, 32.66], [1.59, 4.05, 32.63], [-1.59, 3.09, 31.56], [-1.56, 4.7, 31.52], [1.59, 4.22, 31.01], [-0.41, 2.32, 30.76], [0.4, 6.83, 30.76], [-1.59, 6.51, 30.39], [1.59, 5.5, 29.37], [0.4, 0.64, 29.13], [-0.39, 5.15, 29.12], [1.59, 3.12, 28.47], [-1.59, 2.83, 28.36], [-1.59, 4.46, 28.28], [1.59, 3.57, 26.89], [1.59, 5.2, 27.18], [-1.59, 4.65, 26.73], [-0.32, 7.7, 25.91], [0.32, 3.2, 25.91], [-1.59, 2.53, 26.23]], "largest_force_eV_per_A": 0.007}, "run_times": ["structure search with the learned potential PET-MAD and D3 (108 atoms): 172 s on 16 vCPUs (AMD EPYC).", "r²SCAN+rVV10 potentials and edges of a bulk crystal in our DFT code, 2 runs (2 to 12 atoms): 6 to 7 s each on 16 vCPUs (AMD EPYC).", "HSE06 band edges of a bulk crystal in our DFT code, 2 runs (2 to 12 atoms): 4 to 29 s each on 16 vCPUs (AMD EPYC, Intel Xeon).", "r²SCAN+rVV10 relaxation of a slab in our DFT code, 3 runs (48 to 108 atoms): 46 to 320 s each on 16 vCPUs (AMD EPYC).", "r²SCAN+rVV10 single point of a slab in our DFT code, 3 runs (48 to 108 atoms): 18 to 132 s each on 16 vCPUs (AMD EPYC)."]}